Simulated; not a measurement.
{"series": "Pd clusters on θ-TaN(0001), with a full layer of NH in the places of the next N", "what_changes": "the number of atoms", "about": "These values are gathered from the members' own records, and the series may have further members that aren't given here. A pair of members is compared in the methods that have both. The methods disagree on it if two put it in opposite orders, each by more than any stated margin, and it's otherwise too close to tell if one is within that margin. Signs are counted likewise. A percentage is null where the mean size is within the margin. Agreement between methods doesn't show that they're right.", "quantities": [{"quantity": "binding of the last atom, against a lone adatom, in eV", "methods_and_checks": ["Slab DFT in our DFT code, on the lowest flat and heaped clusters that a search with learned potentials and DFT found. Each semilocal method relaxed those, and any hybrid's or VASP's values are single points. A positive binding is a gain. One that breaks or much stretches a bond of the slab counts as reacted, and is used only where no other was found, or where most clusters react. A cluster is heaped if an atom sits on top of others, or stands over 1.2 Å above one and clearly further from the slab, so an upright one counts. Any other is called flat, and can be tilted, puckered or even three-dimensional. Either may be a saddle. This method missed our own marks against measurements. In r²SCAN+rVV10, dimers' binding on metals had a median error of 47% (0.09 eV; always guessing the measured median gives 34%), too strong in 6 of 14, with the right sign in 10 of 11 changes over 0.1 eV. Lone atoms' binding, nearly all on metals, had a median error of 26% (0.53 eV; always guessing the measured median gives 15%), too strong in 21 of 26, with the right sign in 48 of 62 changes over 0.1 eV. Whether the flat cluster of six is the lower gave the observed wetting in 50 of 59 pairs, and wrongly said 'wets' in 9 and 'does not wet' in 0, while guessing that metals alone are wetted gets 50. No nitride, silica or passivated face was among these. The search can miss a form's lowest cluster, and the slab, its mesh or a sheet's cell can be too small. A search of twice the effort from another seed, on 25 random pairs whose surface mostly stays intact, ended over 0.1 eV lower for 8 of 129 structures and as much higher for 1 (by at most 1.2 eV, or 11% of that one's binding against free atoms). It found 6 forms that the first hadn't, and missed 3. With a denser mesh (and a metal one layer thicker) or a wider sheet, the binding per atom of 12 clusters of four against free atoms moved by at most 0.09 eV (2%). Heaped less flat moved by at most 0.11 eV (10% of its mean size), but for one case whose new search missed the lowest heap, by 2.0 eV."], "members": [{"member": "2 atoms", "note": "Its flat form's atoms differ in height by 1.1 Å, so that form isn't a level layer. A reacted structure lies 0.8 eV lower in PBEsol. Its own record lists doubts.", "PBEsol": 0.83, "RPBE": 0.88}, {"member": "3 atoms", "note": "Its flat form's atoms differ in height by 1.2 Å, so that form isn't a level layer. Its own record lists doubts.", "PBEsol": 1.49, "r²SCAN+rVV10": 1.47, "RPBE": 1.82}, {"member": "4 atoms", "note": "Its own record lists doubts.", "PBEsol": 1.93, "r²SCAN+rVV10": 1.96, "RPBE": 2.09}, {"member": "5 atoms", "note": "Its own record lists doubts.", "PBEsol": 1.68, "r²SCAN+rVV10": 1.49, "RPBE": 1.27}, {"member": "6 atoms", "note": "Its own record lists doubts.", "PBEsol": 1.82, "r²SCAN+rVV10": 1.67, "RPBE": 2.0}]}, {"quantity": "energy per atom over the bulk metal, in eV", "methods_and_checks": ["Slab DFT in our DFT code, on the lowest flat and heaped clusters that a search with learned potentials and DFT found. Each semilocal method relaxed those, and any hybrid's or VASP's values are single points. A positive binding is a gain. One that breaks or much stretches a bond of the slab counts as reacted, and is used only where no other was found, or where most clusters react. A cluster is heaped if an atom sits on top of others, or stands over 1.2 Å above one and clearly further from the slab, so an upright one counts. Any other is called flat, and can be tilted, puckered or even three-dimensional. Either may be a saddle. This method missed our own marks against measurements. In r²SCAN+rVV10, dimers' binding on metals had a median error of 47% (0.09 eV; always guessing the measured median gives 34%), too strong in 6 of 14, with the right sign in 10 of 11 changes over 0.1 eV. Lone atoms' binding, nearly all on metals, had a median error of 26% (0.53 eV; always guessing the measured median gives 15%), too strong in 21 of 26, with the right sign in 48 of 62 changes over 0.1 eV. Whether the flat cluster of six is the lower gave the observed wetting in 50 of 59 pairs, and wrongly said 'wets' in 9 and 'does not wet' in 0, while guessing that metals alone are wetted gets 50. No nitride, silica or passivated face was among these. The search can miss a form's lowest cluster, and the slab, its mesh or a sheet's cell can be too small. A search of twice the effort from another seed, on 25 random pairs whose surface mostly stays intact, ended over 0.1 eV lower for 8 of 129 structures and as much higher for 1 (by at most 1.2 eV, or 11% of that one's binding against free atoms). It found 6 forms that the first hadn't, and missed 3. With a denser mesh (and a metal one layer thicker) or a wider sheet, the binding per atom of 12 clusters of four against free atoms moved by at most 0.09 eV (2%). Heaped less flat moved by at most 0.11 eV (10% of its mean size), but for one case whose new search missed the lowest heap, by 2.0 eV."], "members": [{"member": "2 atoms", "note": "Its flat form's atoms differ in height by 1.1 Å, so that form isn't a level layer. A reacted structure lies 0.8 eV lower in PBEsol. Its own record lists doubts.", "PBEsol": 2.72, "r²SCAN+rVV10": 2.77, "RPBE": 2.31}, {"member": "3 atoms", "note": "Its flat form's atoms differ in height by 1.2 Å, so that form isn't a level layer. Its own record lists doubts.", "PBEsol": 2.37, "r²SCAN+rVV10": 2.38, "RPBE": 1.85}, {"member": "4 atoms", "note": "Its own record lists doubts.", "PBEsol": 2.08, "r²SCAN+rVV10": 2.07, "RPBE": 1.55}, {"member": "5 atoms", "note": "Its own record lists doubts.", "PBEsol": 1.95, "r²SCAN+rVV10": 1.97, "RPBE": 1.54}, {"member": "6 atoms", "note": "Its own record lists doubts.", "PBEsol": 1.85, "r²SCAN+rVV10": 1.87, "RPBE": 1.41}], "agreement": {"margin": 0.04, "all methods": {"on_each_member's_sign": {"agree": 5, "disagree": 0}, "on_each_pair's_order": {"agree": 9, "disagree": 0, "too_close_to_tell": 1}}, "r²SCAN+rVV10 against PBEsol": {"on_each_member's_sign": {"agree": 5, "disagree": 0}, "on_each_pair's_order": {"agree": 10, "disagree": 0}, "mean_difference": 0.018, "mean_absolute_difference_as_percent_of_the_mean_size": 1.0, "mean_absolute_difference_in_changes_between_members_as_percent_of_their_mean_size": 6.0}, "RPBE against PBEsol": {"on_each_member's_sign": {"agree": 5, "disagree": 0}, "on_each_pair's_order": {"agree": 9, "disagree": 0, "too_close_to_tell": 1}, "mean_difference": -0.462, "mean_absolute_difference_as_percent_of_the_mean_size": 21.1, "mean_absolute_difference_in_changes_between_members_as_percent_of_their_mean_size": 16.2}}}]}